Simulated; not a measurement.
{"material": "Pm-3m KMgF₃(110) on F-43m SiGe(110)", "family": "junctions of semiconductors and insulators", "design": {"substrate": "SiGe", "film": "KMgF3", "fit": 1}, "method": "One abrupt interface between two stoichiometric slabs in vacuum, at 0 K, with the film strained to the substrate. Indices are on the axes of each space group's standard setting. Each crystal was relaxed beforehand in r²SCAN+rVV10 in VASP. The learned potential PET-MAD ranked its faces and endings, and with D3 chose the arrangement, and but for magnetic metals and some other magnets set the film's thinning and inner displacements and each slab's far face, which DFT holds as they are. r²SCAN+rVV10 in our DFT code (PAW, 480 eV, dipole correction) relaxed up to 6 Å on each side of the interface, and the same atoms of each slab alone, for up to three pairs of endings. The values are those of the pair with the highest work of separation less the cost of its two cuts, which is the potential's less what the bare slabs gain in DFT. Band edges are those of the unstrained bulk crystals in HSE06, plus any spin–orbit shift from r²SCAN in VASP, lined up by the atoms' potentials in each slab's middle, and followed to the interface along any field there.", "check_against_measurements": {"summary": "The valence offsets were compared with published measurements on 103 pairs, whatever face was measured, and the conduction offsets on 40, many of them derived from measured gaps. They were 0.91 and 0.93 eV off (root mean square). Half of the valence offsets were within 0.38 eV, but 19 missed by over 1 eV, and the worst by 3.9 eV. Sorted afterwards, those with a face that is said to be made neutral by a partly filled plane, or with a warning of a field, did no better than predicting no change, and those with a gap of over 6 eV were about 1.2 eV off. The work and the dipole are unchecked. About a fifth of the library was added after this comparison: most of its magnets, ordered alloys and semimetals, every crystal of over 24 atoms, and those with Pr, Nd or a noble gas.", "properties": {"valence offset": {"bar": "missed, with a mean error in a change of 0.92 eV, against a bar of 0.35 and 1.76 for predicting no change", "least_change_taken_as_resolved": "0.95 eV"}, "conduction offset": {"bar": "missed, with a mean error in a change of 0.70 eV, against a bar of 0.35 and 1.42 for predicting no change", "least_change_taken_as_resolved": "0.95 eV"}}}, "known_limit": "Our DFT code often warns that a k-mesh, which is shifted off Γ, lacks the crystal's symmetry. For 107 bulk crystals with that warning, the HSE06 gaps were within 0.1 eV of VASP's. Its effect on the slabs is untested.", "warnings": ["Nothing tests how far the two crystals would react in time, or whether this interface could be grown. Other faces, endings or oxygen contents can give very different values."], "caution": "Some of these results are doubtful; see the notes after them.", "substrate": {"formula": "SiGe", "space_group": "F-43m", "lattice_lengths_A": [5.53, 5.53, 5.53], "face": "(110)", "cells_in_the_ending": 1, "outer_planes_before_relaxing": "SiGe, SiGe at 2.0 Å", "on_the_relaxed_bare_face": "each element's outermost atom lies at a depth of 0.0 Å for Ge and 0.8 Å for Si", "hse06_gap_eV": 1.01, "r2scan_rvv10_gap_without_spin_orbit_coupling_eV": 0.72, "spin_orbit_coupling_included": true, "bare_ionisation_energy_eV": 5.11, "bare_electron_affinity_eV": 4.1}, "film": {"formula": "KMgF3", "space_group": "Pm-3m", "lattice_lengths_A": [3.95, 3.95, 3.95], "face": "(110)", "cells_in_the_ending": 1, "outer_planes_before_relaxing": "F, KMgF at 1.4 Å, F₂ at 2.8 Å (the cut goes through a plane of F₂, and leaves it partly filled, with F)", "on_the_relaxed_bare_face": "each element's outermost atom lies at a depth of 0.0 Å for F, 1.0 Å for K and 1.3 Å for Mg", "note": "The lattice lengths are the unstrained crystal's, and the bare levels the strained film's.", "hse06_gap_eV": 9.8, "r2scan_rvv10_gap_without_spin_orbit_coupling_eV": 8.41, "spin_orbit_coupling_included": false, "bare_ionisation_energy_eV": 10.57, "bare_electron_affinity_eV": 0.77}, "fit": "1 cell of KMgF₃(110) on 1 of SiGe(110), with [001] along [1-10], in 21.6 Å² and 61 atoms; the film is strained by −1.0% and −1.0% in the plane and +0.8% along its normal", "values": {"valence_offset_eV": -7.4, "conduction_offset_eV": 1.39, "work_of_separation_J_per_m2": 0.93, "shortest_distance_across_A": 1.82, "interface_dipole_eV": -1.94, "alignment": "straddling (type I), with the lower conduction edge in SiGe and the higher valence edge in SiGe"}, "standard_errors": {}, "definitions": {"valence_offset_eV": "The film's valence edge less the substrate's.", "conduction_offset_eV": "The film's conduction edge less the substrate's.", "work_of_separation_J_per_m2": "The energy to part the interface into two relaxed slabs, with the film still strained.", "shortest_distance_across_A": "The shortest distance between an atom of the substrate and one of the film.", "interface_dipole_eV": "How far joining raises the film's levels against the substrate's, from where a common vacuum level puts them."}, "search": ["the learned potential PET-MAD, with D3's dispersion, relaxed 32 placings, and has a work of separation of 1.01 J/m² for this one", "SiGe ends, before relaxing and in one cell of its face, in SiGe, SiGe at 2.0 Å", "KMgF₃ ends, before relaxing and in one cell of its face, in F, KMgF at 1.4 Å, F₂ at 2.8 Å (the cut goes through a plane of F₂, and leaves it partly filled, with F)", "the far face of SiGe, away from the interface, is capped with hydrogen, which the count of atoms includes"], "other_endings": [], "bonding": "shortest distance across 1.82 Å (F–Si, the film's atom first); contacts within 1.17 times their covalent radii and 0.7 Å of both atoms' shortest: F–Si 4.6 per nm² at 1.82 Å, K–Ge 4.6 per nm² at 3.30 Å", "structure": {"cell_A": [[3.911, 0.0, 0.0], [0.0, 5.53, 0.0], [0.0, 0.0, 57.6]], "symbols": "Ge Si Ge Si Ge Si Ge Si Ge Si Ge Si Ge Si Ge Si Ge Si Ge Si Ge Si Ge Si H H F K Mg F F F K Mg F F F K Mg F F F K Mg F F F K Mg F F F K Mg F F F K Mg F F", "substrate_atoms": 26, "positions_from_the_learned_potential_A": [[1.96, 2.75, 8.19], [0.01, 1.4, 8.17], [0.01, 0.0, 10.11], [1.96, 4.15, 10.11], [1.96, 2.77, 12.06], [0.0, 1.38, 12.06], [0.0, 0.0, 14.02], [1.96, 4.15, 14.02], [1.96, 2.77, 15.97], [0.0, 1.38, 15.97], [0.0, 5.53, 17.93], [1.96, 4.15, 17.93], [1.96, 2.77, 19.88], [0.0, 1.38, 19.88], [0.0, 0.0, 21.84], [1.96, 4.15, 21.84], [1.96, 2.77, 23.79], [0.0, 1.38, 23.79], [3.91, 0.01, 25.76], [1.95, 4.15, 25.75], [1.95, 2.74, 27.69], [3.9, 1.36, 27.75], [3.9, 0.17, 29.81], [1.97, 4.34, 29.47], [1.96, 3.64, 6.94], [0.01, 0.52, 6.97], [2.44, 3.3, 50.66], [0.48, 2.06, 49.64], [2.44, 4.65, 49.37], [0.48, 4.93, 49.5], [2.44, 0.67, 48.16], [2.44, 3.41, 47.91], [0.48, 4.73, 46.59], [2.44, 1.94, 46.63], [0.48, 1.92, 46.62], [2.44, 3.32, 45.2], [2.44, 0.55, 45.2], [0.48, 1.93, 43.79], [2.44, 4.7, 43.79], [0.48, 4.7, 43.79], [2.44, 0.55, 42.38], [2.44, 3.32, 42.38], [0.48, 4.7, 40.98], [2.44, 1.93, 40.98], [0.48, 1.93, 40.98], [2.44, 3.32, 39.57], [2.44, 0.55, 39.57], [0.48, 1.93, 38.16], [2.44, 4.7, 38.16], [0.48, 4.7, 38.16], [2.44, 0.53, 36.69], [2.44, 3.32, 36.72], [0.49, 4.7, 35.39], [2.44, 1.94, 35.33], [0.48, 1.92, 35.29], [2.44, 3.32, 33.9], [2.43, 0.64, 33.8], [0.46, 2.01, 32.52], [2.45, 4.71, 32.55], [0.49, 4.68, 32.65], [2.16, 3.42, 30.99]], "relaxed_positions_A": [[1.96, 2.75, 8.19], [0.01, 1.4, 8.17], [0.01, 0.0, 10.11], [1.96, 4.15, 10.11], [1.96, 2.77, 12.06], [0.0, 1.38, 12.06], [0.0, 0.0, 14.02], [1.96, 4.15, 14.02], [1.96, 2.77, 15.97], [0.0, 1.38, 15.97], [0.0, 5.53, 17.93], [1.96, 4.15, 17.93], [1.96, 2.77, 19.88], [0.0, 1.38, 19.88], [0.0, 0.0, 21.84], [1.96, 4.15, 21.84], [1.96, 2.77, 23.79], [0.0, 1.38, 23.79], [3.89, 0.0, 25.76], [1.94, 4.15, 25.75], [1.92, 2.73, 27.69], [3.88, 1.36, 27.73], [3.87, 0.16, 29.8], [1.94, 4.33, 29.45], [1.96, 3.64, 6.94], [0.01, 0.52, 6.97], [2.48, 3.35, 50.61], [0.53, 2.11, 49.59], [2.48, 4.69, 49.32], [0.53, 4.98, 49.45], [2.48, 0.71, 48.11], [2.48, 3.46, 47.87], [0.53, 4.78, 46.54], [2.49, 1.99, 46.58], [0.53, 1.97, 46.57], [2.48, 3.36, 45.15], [2.48, 0.6, 45.15], [0.53, 1.98, 43.74], [2.48, 4.75, 43.74], [0.53, 4.75, 43.74], [2.48, 0.6, 42.34], [2.48, 3.36, 42.34], [0.53, 4.75, 40.93], [2.48, 1.98, 40.93], [0.53, 1.98, 40.93], [2.48, 3.36, 39.52], [2.48, 0.6, 39.52], [0.53, 1.98, 38.11], [2.48, 4.75, 38.11], [0.53, 4.75, 38.11], [2.48, 0.59, 36.68], [2.48, 3.36, 36.71], [0.53, 4.75, 35.31], [2.48, 1.99, 35.28], [0.53, 1.98, 35.3], [2.5, 3.37, 33.89], [2.48, 0.68, 33.79], [0.5, 2.05, 32.45], [2.51, 4.76, 32.49], [0.55, 4.73, 32.68], [2.18, 3.42, 31.01]], "largest_force_eV_per_A": 0.072}, "notes_on_the_results": {"warnings": ["Alone, the slab of SiGe has states deep in its gap, as a face that isn't fully reconstructed does. Its bare levels, the dipole and the work may therefore be far from a real surface's, and so may the line-up where the crystals hardly bond.", "KMgF₃'s bare levels, and so the dipole, are those of its partly filled plane, and may be far from a real surface's. So may the line-up, where the crystals hardly bond."]}, "run_times": ["structure search with the learned potential PET-MAD and D3 (61 atoms): 169 s on 16 vCPUs (Intel Xeon).", "r²SCAN+rVV10 potentials and edges of a bulk crystal in our DFT code, 2 runs (2 to 5 atoms): 3 to 4 s each on 16 vCPUs (AMD EPYC).", "HSE06 band edges of a bulk crystal in our DFT code, 2 runs (2 to 5 atoms): 4 to 8 s each on 16 vCPUs (AMD EPYC, Intel Xeon).", "r²SCAN+rVV10 relaxation of a slab in our DFT code, 3 runs (26 to 61 atoms): 23 to 114 s each on 16 vCPUs (AMD EPYC).", "r²SCAN+rVV10 single point of a slab in our DFT code, 3 runs (26 to 61 atoms): 13 to 38 s each on 16 vCPUs (AMD EPYC)."]}